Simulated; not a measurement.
{"material": "Fm-3m ZrN(100) on P-3m1 SrMg₂Sb₂(10-11)", "family": "metals on semiconductors and insulators", "design": {"substrate": "SrMg2Sb2", "film": "ZrN", "fit": 1}, "method": "One abrupt interface between two stoichiometric slabs in vacuum, at 0 K, with the film strained to the substrate. Indices are on the axes of each space group's standard setting. Each crystal was relaxed beforehand in r²SCAN+rVV10 in VASP. The learned potential PET-MAD ranked its faces and endings, and with D3 chose the arrangement, and but for magnetic metals and some other magnets set the film's thinning and inner displacements and each slab's far face, which DFT holds as they are. r²SCAN+rVV10 in our DFT code (PAW, 480 eV, dipole correction) relaxed up to 6 Å on each side of the interface, and the same atoms of each slab alone, for up to three pairs of endings. The values are those of the pair with the highest work of separation less the cost of its two cuts, which is the potential's less what the bare slabs gain in DFT. Band edges are those of the unstrained bulk crystals in HSE06, plus any spin–orbit shift from r²SCAN in VASP, lined up by the atoms' potentials in each slab's middle, and followed to the interface along any field there.", "check_against_measurements": {"summary": "The barriers were compared with published measurements on 249 pairs, whatever face was measured and with a pair's two barriers related by its measured gap, and were 0.45 eV off for electrons and 0.53 for holes (root mean square), with the largest misses on wide gaps. Their differences between two substrates under one metal beat predicting none, though for electrons only narrowly without the gaps of over 5 eV, but those between two metals on one substrate didn't: they were 0.44 eV off against 0.38, though 70% of those measured at 0.2 eV or more had the right sign. The works were compared with those of 62 pairs, mostly from liquid drops on ceramics or glass and then raised by 28% (the median by which the solid metals' calculated surface energies exceed their liquids' measured surface tensions), and were 0.76 J/m² too high on average, most of all on nitrides, SiC and diamond, and their differences were worse than predicting none (1.04 against 0.54 J/m²). The dipole is unchecked. Where two metals' barriers were calculated to differ by 0.65 eV or more, the measured difference was typically a third of that, so a ranking of metals is the calculation's, and may not hold in real contacts. The 25 electron barriers that were calculated at 0.6 eV or less, with 1.5 eV or more for holes, were 0.5 eV too low on average. About a fifth of the library was added after this comparison: most of its magnets, ordered alloys and semimetals, every crystal of over 24 atoms, and those with Pr, Nd or a noble gas. Eleven electron barriers with those metals, seven of them Cr's, were then 0.77 eV off, or 0.43 without Cr on BN, which was 2.2 eV too low. Three more were stopped unfinished.", "properties": {"electron barrier": {"bar": "missed, with an error in a change of substrate of 0.63 eV, against a bar of 0.40 and 1.31 for predicting no change", "least_change_taken_as_resolved": "0.65 eV"}, "hole barrier": {"bar": "missed, with an error in a change of substrate of 0.80 eV, against a bar of 0.40 and 1.71 for predicting no change", "least_change_taken_as_resolved": "0.8 eV"}}, "failed": {"a barrier's change between two metals on one substrate": "an error of 0.44 eV, against a bar of 0.40 and 0.38 for predicting no change", "work of separation": "an error in a change of 1.04 J/m², against a bar of 0.45 and 0.54 for predicting no change"}}, "known_limit": "Against measurements of liquid metals on crystals with a gap, this method's works of separation did worse than predicting no change. They are those of ideal, clean faces, and can be many times the measured ones, above all on diamond, SiC and nitrides.", "warnings": ["Nothing tests how far the two crystals would react in time, or whether this interface could be grown. Other faces, endings or oxygen contents can give very different values."], "substrate": {"formula": "SrMg2Sb2", "space_group": "P-3m1", "lattice_lengths_A": [4.714, 4.714, 7.824], "face": "(10-11)", "cells_in_the_ending": 1, "outer_planes_before_relaxing": "Mg, SrSb at 0.9 Å, Sb at 1.3 Å, Mg at 2.1 Å", "on_the_relaxed_bare_face": "each element's outermost atom lies at a depth of 0.0 Å for Mg, 0.3 Å for Sb and 0.7 Å for Sr", "hse06_gap_eV": 1.29, "r2scan_rvv10_gap_without_spin_orbit_coupling_eV": 1.3, "spin_orbit_coupling_included": true, "bare_ionisation_energy_eV": 3.89, "bare_electron_affinity_eV": 2.6}, "film": {"formula": "ZrN", "space_group": "Fm-3m", "lattice_lengths_A": [4.58, 4.58, 4.58], "face": "(100)", "cells_in_the_ending": 1, "outer_planes_before_relaxing": "ZrN, ZrN at 2.3 Å", "on_the_relaxed_bare_face": "each element's outermost atom lies at a depth of 0.0 Å for N and 0.2 Å for Zr", "note": "The lattice lengths are the unstrained crystal's, and the bare levels the strained film's.", "bare_work_function_eV": 2.16}, "fit": "8 cells of ZrN(100) on 2 of SrMg₂Sb₂(10-11), with [001] along [1-210], in 83.2 Å² and 166 atoms; the film is strained by +2.9% and −3.7% in the plane and +0.4% along its normal", "values": {"electron_barrier_eV": 0.12, "hole_barrier_eV": 1.18, "work_of_separation_J_per_m2": 0.79, "shortest_distance_across_A": 2.18, "interface_dipole_eV": -0.55}, "standard_errors": {}, "definitions": {"electron_barrier_eV": "The substrate's conduction edge less the Fermi level.", "hole_barrier_eV": "The Fermi level less the substrate's valence edge.", "work_of_separation_J_per_m2": "The energy to part the interface into two relaxed slabs, with the film still strained.", "shortest_distance_across_A": "The shortest distance between an atom of the substrate and one of the film.", "interface_dipole_eV": "How far joining raises the film's levels against the substrate's, from where a common vacuum level puts them."}, "search": ["the learned potential PET-MAD, with D3's dispersion, relaxed 32 placings, and has a work of separation of 0.85 J/m² for this one", "SrMg₂Sb₂ ends, before relaxing and in one cell of its face, in Mg, SrSb at 0.9 Å, Sb at 1.3 Å, Mg at 2.1 Å", "ZrN ends, before relaxing and in one cell of its face, in ZrN, ZrN at 2.3 Å"], "other_endings": [], "bonding": "shortest distance across 2.18 Å (N–Mg, the film's atom first); contacts within 1.17 times their covalent radii and 0.7 Å of both atoms' shortest: N–Mg 2.4 per nm² at 2.18–2.28 Å, N–Sr 1.2 per nm² at 2.90 Å, Zr–Mg 1.2 per nm² at 2.92 Å, Zr–Sb 3.6 per nm² at 3.21–3.57 Å, Zr–Sr 1.2 per nm² at 3.68 Å", "structure": {"cell_A": [[4.714, 0.0, 0.0], [0.0, 17.65, 0.0], [0.0, 0.0, 50.4]], "symbols": "Mg Sb Sr Sb Mg Mg Sb Sr Sb Mg Mg Sb Sr Sb Mg Mg Sb Sr Sb Mg Mg Sb Sr Sb Mg Mg Sb Sr Sb Mg Mg Sb Sr Sb Mg Mg Sb Sr Sb Mg Mg Sb Sr Sb Mg Mg Sb Sr Sb Mg Mg Sb Sr Sb Mg Mg Sb Sr Sb Mg Mg Sb Sr Sb Mg Mg Sb Sr Sb Mg Zr N Zr N Zr N Zr N Zr N Zr N Zr N Zr N Zr N Zr N Zr N Zr N Zr N Zr N Zr N Zr N Zr N Zr N Zr N Zr N Zr N Zr N Zr N Zr N Zr N Zr N Zr N Zr N Zr N Zr N Zr N Zr N Zr N Zr N Zr N Zr N Zr N Zr N Zr N Zr N Zr N Zr N Zr N Zr N Zr N Zr N Zr N Zr N", "substrate_atoms": 70, "positions_from_the_learned_potential_A": [[4.71, 2.51, 6.6], [2.36, 3.94, 6.96], [4.71, 6.35, 7.32], [2.36, 8.71, 7.47], [2.36, 1.26, 8.36], [2.36, 4.35, 9.81], [4.71, 5.8, 10.6], [2.36, 8.23, 10.87], [2.36, 1.8, 11.16], [0.0, 3.22, 11.95], [4.71, 6.26, 13.43], [2.36, 7.68, 14.23], [2.36, 1.27, 14.5], [4.71, 3.69, 14.78], [2.36, 5.11, 15.57], [2.36, 8.15, 17.05], [2.36, 0.75, 17.85], [4.71, 3.16, 18.12], [2.36, 5.58, 18.39], [0.0, 7.0, 19.19], [2.36, 1.21, 20.67], [0.0, 2.63, 21.46], [2.36, 5.05, 21.74], [4.71, 7.46, 22.01], [0.0, 0.06, 22.81], [4.71, 3.1, 24.29], [2.36, 4.52, 25.08], [4.71, 6.9, 25.48], [4.71, 0.49, 25.55], [2.36, 1.93, 26.23], [2.35, 4.89, 27.96], [4.71, 6.11, 29.1], [4.7, 17.51, 28.66], [2.35, 2.13, 29.03], [4.7, 3.25, 29.83], [2.36, 11.34, 6.6], [4.71, 12.77, 6.96], [2.36, 15.18, 7.32], [4.71, 17.54, 7.47], [0.0, 10.08, 8.36], [0.0, 13.17, 9.81], [2.36, 14.63, 10.6], [4.71, 17.05, 10.87], [4.71, 10.62, 11.16], [2.36, 12.05, 11.95], [2.36, 15.08, 13.43], [0.0, 16.51, 14.23], [4.71, 10.1, 14.5], [2.36, 12.51, 14.78], [0.0, 13.94, 15.57], [4.71, 16.97, 17.05], [0.0, 9.57, 17.85], [2.36, 11.99, 18.12], [4.71, 14.4, 18.39], [2.36, 15.82, 19.19], [4.71, 10.03, 20.67], [2.36, 11.46, 21.46], [4.71, 13.87, 21.74], [2.36, 16.29, 22.01], [2.36, 8.89, 22.81], [2.36, 11.92, 24.29], [0.0, 13.35, 25.08], [2.35, 15.74, 25.28], [2.35, 9.33, 25.73], [4.71, 10.81, 26.48], [4.71, 13.88, 27.84], [2.35, 15.38, 28.68], [2.35, 8.83, 29.1], [4.7, 11.37, 29.34], [2.35, 13.01, 29.92], [4.7, 2.52, 43.59], [4.7, 0.31, 43.8], [2.35, 2.52, 41.4], [4.7, 2.52, 41.43], [4.7, 2.52, 39.12], [4.7, 4.73, 39.12], [2.35, 2.52, 36.82], [4.7, 2.52, 36.82], [4.7, 2.53, 34.5], [2.35, 2.52, 34.47], [2.35, 2.53, 32.19], [4.7, 2.57, 32.07], [4.7, 6.93, 43.59], [4.7, 4.73, 43.8], [2.35, 6.93, 41.4], [4.7, 6.93, 41.43], [4.7, 6.93, 39.12], [4.7, 9.14, 39.12], [2.35, 6.93, 36.82], [4.7, 6.93, 36.82], [4.7, 6.94, 34.58], [2.34, 6.93, 34.51], [2.34, 6.92, 32.35], [4.7, 6.97, 32.33], [2.35, 4.73, 43.59], [2.35, 2.52, 43.8], [4.7, 4.73, 41.4], [2.35, 4.73, 41.43], [2.35, 4.73, 39.12], [2.35, 6.93, 39.12], [4.7, 4.73, 36.82], [2.35, 4.73, 36.82], [2.34, 4.71, 34.54], [4.7, 4.73, 34.51], [4.7, 4.83, 32.32], [2.35, 4.75, 32.25], [4.7, 11.35, 43.59], [4.7, 9.14, 43.8], [2.35, 11.34, 41.4], [4.7, 11.34, 41.43], [4.7, 11.35, 39.12], [4.7, 13.55, 39.12], [2.35, 11.35, 36.82], [4.7, 11.35, 36.82], [4.7, 11.35, 34.59], [2.34, 11.35, 34.52], [2.34, 11.27, 32.37], [4.7, 11.32, 32.41], [2.35, 9.14, 43.59], [2.35, 6.93, 43.8], [4.7, 9.14, 41.4], [2.35, 9.14, 41.43], [2.35, 9.14, 39.12], [2.35, 11.35, 39.12], [4.7, 9.14, 36.82], [2.35, 9.14, 36.82], [2.34, 9.13, 34.54], [4.7, 9.14, 34.51], [4.7, 9.15, 32.32], [2.34, 9.12, 32.05], [4.7, 15.76, 43.59], [4.7, 13.55, 43.8], [2.35, 15.76, 41.4], [4.7, 15.76, 41.43], [4.7, 15.76, 39.12], [4.7, 0.31, 39.12], [2.35, 15.76, 36.82], [4.7, 15.76, 36.82], [4.7, 15.75, 34.51], [2.35, 15.76, 34.44], [2.34, 15.76, 32.17], [4.7, 15.77, 32.15], [2.35, 13.55, 43.59], [2.35, 11.35, 43.8], [4.7, 13.55, 41.4], [2.35, 13.55, 41.43], [2.35, 13.55, 39.12], [2.35, 15.76, 39.12], [4.7, 13.55, 36.82], [2.35, 13.55, 36.82], [2.34, 13.56, 34.5], [4.7, 13.55, 34.49], [4.7, 13.51, 32.29], [2.34, 13.48, 32.06], [2.35, 0.31, 43.59], [2.35, 15.76, 43.8], [4.7, 0.31, 41.4], [2.35, 0.31, 41.43], [2.35, 0.31, 39.12], [2.35, 2.52, 39.12], [4.7, 0.31, 36.82], [2.35, 0.31, 36.82], [2.34, 0.31, 34.51], [4.7, 0.31, 34.48], [4.7, 0.31, 32.34], [2.34, 0.31, 32.22]], "relaxed_positions_A": [[4.71, 2.51, 6.6], [2.36, 3.94, 6.96], [4.71, 6.35, 7.32], [2.36, 8.71, 7.47], [2.36, 1.26, 8.36], [2.36, 4.35, 9.81], [4.71, 5.8, 10.6], [2.36, 8.23, 10.87], [2.36, 1.8, 11.16], [0.0, 3.22, 11.95], [4.71, 6.26, 13.43], [2.36, 7.68, 14.23], [2.36, 1.27, 14.5], [4.71, 3.69, 14.78], [2.36, 5.11, 15.57], [2.36, 8.15, 17.05], [2.36, 0.75, 17.85], [4.71, 3.16, 18.12], [2.36, 5.58, 18.39], [0.0, 7.0, 19.19], [2.36, 1.21, 20.67], [0.0, 2.63, 21.46], [2.36, 5.05, 21.74], [4.71, 7.46, 22.01], [0.0, 0.06, 22.81], [4.71, 3.1, 24.29], [2.36, 4.52, 25.08], [4.71, 6.9, 25.5], [4.71, 0.5, 25.55], [2.36, 1.93, 26.26], [2.35, 4.91, 28.01], [4.71, 6.18, 29.11], [4.71, 17.51, 28.71], [2.35, 2.16, 29.05], [4.71, 3.24, 29.89], [2.36, 11.34, 6.6], [4.71, 12.77, 6.96], [2.36, 15.18, 7.32], [4.71, 17.54, 7.47], [0.0, 10.08, 8.36], [0.0, 13.17, 9.81], [2.36, 14.63, 10.6], [4.71, 17.05, 10.87], [4.71, 10.62, 11.16], [2.36, 12.05, 11.95], [2.36, 15.08, 13.43], [0.0, 16.51, 14.23], [4.71, 10.1, 14.5], [2.36, 12.51, 14.78], [0.0, 13.94, 15.57], [4.71, 16.97, 17.05], [0.0, 9.57, 17.85], [2.36, 11.99, 18.12], [4.71, 14.4, 18.39], [2.36, 15.82, 19.19], [4.71, 10.03, 20.67], [2.36, 11.46, 21.46], [4.71, 13.87, 21.74], [2.36, 16.29, 22.01], [2.36, 8.89, 22.81], [2.36, 11.92, 24.29], [0.0, 13.35, 25.08], [2.36, 15.73, 25.3], [2.36, 9.34, 25.7], [4.71, 10.8, 26.47], [4.71, 13.87, 27.85], [2.35, 15.35, 28.68], [2.35, 8.87, 29.15], [4.71, 11.35, 29.32], [2.35, 12.99, 29.95], [4.7, 2.53, 43.6], [4.7, 0.32, 43.81], [2.35, 2.53, 41.41], [4.7, 2.53, 41.44], [4.7, 2.53, 39.13], [4.7, 4.73, 39.13], [2.35, 2.53, 36.83], [4.7, 2.53, 36.83], [4.7, 2.55, 34.51], [2.35, 2.53, 34.48], [2.35, 2.53, 32.24], [4.7, 2.58, 32.07], [4.7, 6.94, 43.6], [4.7, 4.73, 43.81], [2.35, 6.94, 41.41], [4.7, 6.94, 41.44], [4.7, 6.94, 39.13], [4.7, 9.15, 39.13], [2.35, 6.94, 36.83], [4.7, 6.94, 36.83], [4.7, 6.94, 34.6], [2.35, 6.93, 34.5], [2.35, 6.93, 32.34], [4.7, 6.97, 32.37], [2.35, 4.73, 43.6], [2.35, 2.53, 43.81], [4.7, 4.73, 41.41], [2.35, 4.73, 41.44], [2.35, 4.73, 39.13], [2.35, 6.94, 39.13], [4.7, 4.73, 36.83], [2.35, 4.73, 36.83], [2.35, 4.72, 34.58], [4.7, 4.74, 34.53], [4.7, 4.83, 32.34], [2.35, 4.75, 32.28], [4.7, 11.35, 43.6], [4.7, 9.15, 43.81], [2.35, 11.35, 41.41], [4.7, 11.35, 41.44], [4.7, 11.35, 39.13], [4.7, 13.56, 39.13], [2.35, 11.35, 36.83], [4.7, 11.35, 36.83], [4.7, 11.35, 34.61], [2.35, 11.36, 34.53], [2.35, 11.28, 32.38], [4.7, 11.34, 32.42], [2.35, 9.15, 43.6], [2.35, 6.94, 43.81], [4.7, 9.15, 41.41], [2.35, 9.15, 41.44], [2.35, 9.15, 39.13], [2.35, 11.35, 39.13], [4.7, 9.15, 36.83], [2.35, 9.15, 36.83], [2.35, 9.14, 34.56], [4.7, 9.14, 34.51], [4.7, 9.15, 32.33], [2.35, 9.12, 32.04], [4.7, 15.77, 43.6], [4.7, 13.56, 43.81], [2.35, 15.76, 41.41], [4.7, 15.76, 41.44], [4.7, 15.77, 39.13], [4.7, 0.32, 39.13], [2.35, 15.77, 36.83], [4.7, 15.77, 36.83], [4.7, 15.75, 34.55], [2.35, 15.77, 34.46], [2.35, 15.77, 32.22], [4.7, 15.78, 32.19], [2.35, 13.56, 43.6], [2.35, 11.35, 43.81], [4.7, 13.56, 41.41], [2.35, 13.56, 41.44], [2.35, 13.56, 39.13], [2.35, 15.77, 39.13], [4.7, 13.56, 36.83], [2.35, 13.56, 36.83], [2.35, 13.57, 34.52], [4.7, 13.55, 34.5], [4.7, 13.53, 32.32], [2.35, 13.49, 32.07], [2.35, 0.32, 43.6], [2.35, 15.77, 43.81], [4.7, 0.32, 41.41], [2.35, 0.32, 41.44], [2.35, 0.32, 39.13], [2.35, 2.53, 39.13], [4.7, 0.32, 36.83], [2.35, 0.32, 36.83], [2.35, 0.32, 34.55], [4.7, 0.32, 34.5], [4.7, 0.33, 32.36], [2.35, 0.31, 32.26]], "largest_force_eV_per_A": 0.02}, "run_times": ["structure search with the learned potential PET-MAD and D3 (166 atoms): 182 s on 16 vCPUs (Intel Xeon).", "r²SCAN+rVV10 potentials and edges of a bulk crystal in our DFT code (5 atoms): 6 s on 16 vCPUs (AMD EPYC).", "HSE06 band edges of a bulk crystal in our DFT code (5 atoms): 12 s on 16 vCPUs (AMD EPYC).", "r²SCAN+rVV10 relaxation of a slab in our DFT code, 3 runs (70 to 166 atoms): 54 to 579 s each on 16 vCPUs (AMD EPYC, Intel Xeon).", "r²SCAN+rVV10 single point of a slab in our DFT code, 3 runs (70 to 166 atoms): 156 to 454 s each on 16 vCPUs (AMD EPYC, Intel Xeon)."]}